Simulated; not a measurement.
{"material": "P-3m1 Ge₂As₂Te₅(0001) on R-3m NiCl₂(0001)", "family": "junctions of semiconductors and insulators", "design": {"substrate": "NiCl2", "film": "Ge2As2Te5", "fit": 1}, "method": "One abrupt interface between two stoichiometric slabs in vacuum, at 0 K, with the film strained to the substrate. Indices are on the axes of each space group's standard setting. Each crystal was relaxed beforehand in r²SCAN+rVV10 in VASP. The learned potential PET-MAD ranked its faces and endings, and with D3 chose the arrangement, and but for magnetic metals and some other magnets set the film's thinning and inner displacements and each slab's far face, which DFT holds as they are. r²SCAN+rVV10 in our DFT code (PAW, 480 eV, dipole correction) relaxed up to 6 Å on each side of the interface, and the same atoms of each slab alone, for up to three pairs of endings. The values are those of the pair with the highest work of separation less the cost of its two cuts, which is the potential's less what the bare slabs gain in DFT. Band edges are those of the unstrained bulk crystals in HSE06, plus any spin–orbit shift from r²SCAN in VASP, lined up by the atoms' potentials in each slab's middle, and followed to the interface along any field there.", "check_against_measurements": {"summary": "The valence offsets were compared with published measurements on 103 pairs, whatever face was measured, and the conduction offsets on 40, many of them derived from measured gaps. They were 0.91 and 0.93 eV off (root mean square). Half of the valence offsets were within 0.38 eV, but 19 missed by over 1 eV, and the worst by 3.9 eV. Sorted afterwards, those with a face that is said to be made neutral by a partly filled plane, or with a warning of a field, did no better than predicting no change, and those with a gap of over 6 eV were about 1.2 eV off. The work and the dipole are unchecked. About a fifth of the library was added after this comparison: most of its magnets, ordered alloys and semimetals, every crystal of over 24 atoms, and those with Pr, Nd or a noble gas.", "properties": {"valence offset": {"bar": "missed, with a mean error in a change of 0.92 eV, against a bar of 0.35 and 1.76 for predicting no change", "least_change_taken_as_resolved": "0.95 eV"}, "conduction offset": {"bar": "missed, with a mean error in a change of 0.70 eV, against a bar of 0.35 and 1.42 for predicting no change", "least_change_taken_as_resolved": "0.95 eV"}}}, "known_limit": "Our DFT code often warns that a k-mesh, which is shifted off Γ, lacks the crystal's symmetry. For 107 bulk crystals with that warning, the HSE06 gaps were within 0.1 eV of VASP's. Its effect on the slabs is untested.", "warnings": ["Spin–orbit coupling may close or invert Ge₂As₂Te₅'s gap, which these edges don't allow for, so they may be out by a few tenths of an eV.", "HSE06 can miss a magnet's gap by over 1 eV. It makes those of iron(III)'s and chromium(III)'s oxides too wide, and those of manganese(II)'s compounds too narrow.", "Nothing tests how far the two crystals would react in time, or whether this interface could be grown. Other faces, endings or oxygen contents can give very different values."], "caution": "Some of these results are doubtful; see the notes after them.", "substrate": {"formula": "NiCl2", "space_group": "R-3m", "lattice_lengths_A": [3.446, 3.446, 17.095], "face": "(0001)", "cells_in_the_ending": 1, "outer_planes_before_relaxing": "Cl, Ni at 1.3 Å, Cl at 2.6 Å", "on_the_relaxed_bare_face": "each element's outermost atom lies at a depth of 0.0 Å for Cl and 1.3 Å for Ni", "hse06_gap_eV": 4.23, "r2scan_rvv10_gap_without_spin_orbit_coupling_eV": 2.34, "spin_orbit_coupling_included": false, "bare_ionisation_energy_eV": 8.13, "bare_electron_affinity_eV": 3.89}, "film": {"formula": "Ge2As2Te5", "space_group": "P-3m1", "lattice_lengths_A": [4.111, 4.111, 16.885], "face": "(0001)", "cells_in_the_ending": 1, "outer_planes_before_relaxing": "Te, As at 1.5 Å", "on_the_relaxed_bare_face": "each element's outermost atom lies at a depth of 0.0 Å for Te, 1.6 Å for As and 5.2 Å for Ge", "note": "The lattice lengths are the unstrained crystal's, and the bare levels the strained film's.", "hse06_gap_eV": 0.45, "r2scan_rvv10_gap_without_spin_orbit_coupling_eV": 0.33, "spin_orbit_coupling_included": true, "bare_ionisation_energy_eV": 4.56, "bare_electron_affinity_eV": 4.11}, "fit": "3 cells of Ge₂As₂Te₅(0001) on 4 of NiCl₂(0001), with [01-10] along [2-1-10], in 41.1 Å² and 102 atoms; the film is strained by −3.2% and −3.2% in the plane and +3.4% along its normal", "values": {"valence_offset_eV": 2.74, "conduction_offset_eV": -1.04, "work_of_separation_J_per_m2": 0.24, "shortest_distance_across_A": 3.76, "interface_dipole_eV": -0.83, "alignment": "straddling (type I), with the lower conduction edge in Ge₂As₂Te₅ and the higher valence edge in Ge₂As₂Te₅"}, "standard_errors": {}, "definitions": {"valence_offset_eV": "The film's valence edge less the substrate's.", "conduction_offset_eV": "The film's conduction edge less the substrate's.", "work_of_separation_J_per_m2": "The energy to part the interface into two relaxed slabs, with the film still strained.", "shortest_distance_across_A": "The shortest distance between an atom of the substrate and one of the film.", "interface_dipole_eV": "How far joining raises the film's levels against the substrate's, from where a common vacuum level puts them."}, "search": ["the learned potential PET-MAD, with D3's dispersion, relaxed 32 placings, and has a work of separation of 0.25 J/m² for this one", "NiCl₂ ends, before relaxing and in one cell of its face, in Cl, Ni at 1.3 Å, Cl at 2.6 Å", "Ge₂As₂Te₅ ends, before relaxing and in one cell of its face, in Te, As at 1.5 Å", "the potential has no spin, and was given Mg in place of Ni", "in the search, magnetic NiCl₂ kept its bulk's structure throughout"], "other_endings": [], "bonding": "shortest distance across 3.76 Å (Te–Cl, the film's atom first); contacts within 1.17 times their covalent radii and 0.7 Å of both atoms' shortest: none", "magnetism": ["bulk NiCl₂ is antiferromagnetic, with 1.6 µB on Ni, which came lowest from 4 collinear starts in VASP's r²SCAN before it was relaxed, by 2 meV for each magnetic atom; longer and non-collinear orders weren't tried, and the real crystal's may differ", "in our DFT code's spheres, which differ from VASP's, its magnetic atoms nearest the interface have 1.6 µB on Ni, against 1.6 µB on Ni at the bare face; inside the slab they have 1.6 µB on Ni", "NiCl₂'s cells are counted as magnetic ones, and its slab's moments needn't cancel", "with spins started as in the bulk, the joined cell has −0.1 µB, and its parts 0.0"], "moments_of_the_structures_atoms_bohr_magnetons": [-0.17, -1.59, -0.17, 0.17, 1.59, 0.17, -0.17, -1.59, -0.17, 0.17, 1.57, 0.16, -0.17, -1.59, -0.17, 0.17, 1.59, 0.17, -0.17, -1.59, -0.17, 0.17, 1.57, 0.16, -0.17, -1.59, -0.17, 0.17, 1.59, 0.17, -0.17, -1.59, -0.17, 0.17, 1.57, 0.16, -0.17, -1.59, -0.17, 0.17, 1.59, 0.17, -0.17, -1.59, -0.17, 0.17, 1.57, 0.16, 0.0, -0.0, 0.0, -0.0, 0.0, -0.0, 0.0, -0.0, 0.0, 0.0, 0.0, 0.0, 0.0, 0.0, 0.0, 0.0, 0.0, 0.0, 0.0, -0.0, 0.0, -0.0, 0.0, -0.0, 0.0, -0.0, 0.0, 0.0, 0.0, 0.0, 0.0, 0.0, 0.0, 0.0, 0.0, 0.0, 0.0, -0.0, 0.0, -0.0, 0.0, -0.0, 0.0, -0.0, 0.0, 0.0, 0.0, 0.0, 0.0, 0.0, 0.0, 0.0, 0.0, 0.0], "structure": {"cell_A": [[6.892, 0.0, 0.0], [-3.446, 5.969, 0.0], [0.0, 0.0, 69.12]], "symbols": "Cl Ni Cl Cl Ni Cl Cl Ni Cl Cl Ni Cl Cl Ni Cl Cl Ni Cl Cl Ni Cl Cl Ni Cl Cl Ni Cl Cl Ni Cl Cl Ni Cl Cl Ni Cl Cl Ni Cl Cl Ni Cl Cl Ni Cl Cl Ni Cl Te As Te Ge Te Ge Te As Te Te As Te Ge Te Ge Te As Te Te As Te Ge Te Ge Te As Te Te As Te Ge Te Ge Te As Te Te As Te Ge Te Ge Te As Te Te As Te Ge Te Ge Te As Te", "substrate_atoms": 48, "positions_from_the_learned_potential_A": [[0.0, 1.99, 7.09], [-0.0, 0.0, 8.41], [1.72, 0.99, 9.73], [0.0, 0.0, 12.79], [1.72, 0.99, 14.11], [-0.0, 1.99, 15.42], [1.72, 0.99, 18.49], [-0.0, 1.99, 19.8], [1.72, 2.98, 21.12], [0.0, 1.99, 24.18], [0.0, 0.0, 25.5], [1.72, 0.99, 26.82], [-1.72, 4.97, 7.09], [-1.72, 2.98, 8.41], [-0.0, 3.98, 9.73], [-1.72, 2.98, 12.79], [-0.0, 3.98, 14.11], [-1.72, 4.97, 15.42], [0.0, 3.98, 18.49], [-1.72, 4.97, 19.8], [-0.0, 5.97, 21.12], [-1.72, 4.97, 24.18], [-1.72, 2.98, 25.5], [-0.0, 3.98, 26.82], [3.45, 1.99, 7.09], [3.45, 0.0, 8.41], [5.17, 0.99, 9.73], [3.45, 0.0, 12.79], [5.17, 0.99, 14.11], [3.45, 1.99, 15.42], [5.17, 0.99, 18.49], [3.45, 1.99, 19.8], [5.17, 2.98, 21.12], [3.45, 1.99, 24.18], [3.45, -0.0, 25.5], [5.17, 0.99, 26.82], [1.72, 4.97, 7.09], [1.72, 2.98, 8.41], [3.45, 3.98, 9.73], [1.72, 2.98, 12.79], [3.45, 3.98, 14.11], [1.72, 4.97, 15.42], [3.45, 3.98, 18.49], [1.72, 4.97, 19.8], [3.45, 5.97, 21.12], [1.72, 4.97, 24.18], [1.72, 2.98, 25.5], [3.45, 3.98, 26.82], [0.08, 1.98, 62.03], [2.38, 1.98, 60.41], [-2.21, 5.96, 58.53], [0.08, 1.98, 56.78], [2.38, 1.98, 54.95], [-2.21, 5.96, 53.12], [0.08, 1.98, 51.37], [2.38, 1.98, 49.45], [-2.21, 5.96, 47.85], [0.08, 1.98, 44.59], [2.38, 1.98, 42.99], [-2.21, 5.96, 41.07], [0.08, 1.98, 39.32], [2.38, 1.98, 37.49], [-2.21, 5.96, 35.66], [0.09, 1.99, 33.92], [2.38, 1.98, 32.03], [-2.22, 5.96, 30.41], [3.53, 3.97, 62.03], [-1.07, 3.97, 60.41], [4.68, 1.99, 58.53], [3.53, 3.97, 56.78], [-1.06, 3.97, 54.95], [4.68, 1.98, 53.12], [3.53, 3.97, 51.37], [-1.06, 3.97, 49.45], [4.68, 1.98, 47.85], [3.53, 3.97, 44.59], [-1.07, 3.97, 42.99], [4.68, 1.98, 41.07], [3.53, 3.97, 39.32], [-1.06, 3.97, 37.49], [4.68, 1.98, 35.66], [3.53, 3.98, 33.92], [-1.06, 3.97, 32.03], [4.67, 2.0, 30.41], [0.08, 5.96, 62.03], [2.38, 5.96, 60.41], [1.23, 3.98, 58.53], [0.08, 5.96, 56.78], [2.38, 5.96, 54.95], [1.23, 3.97, 53.12], [0.08, 5.96, 51.37], [2.38, 5.96, 49.45], [1.23, 3.97, 47.85], [0.08, 5.96, 44.59], [2.38, 5.96, 42.99], [1.23, 3.97, 41.07], [0.08, 5.96, 39.32], [2.38, 5.96, 37.49], [1.23, 3.97, 35.66], [0.09, 5.96, 33.92], [2.38, 5.96, 32.03], [1.24, 3.98, 30.41]], "relaxed_positions_A": [[0.0, 1.99, 7.09], [0.0, 0.0, 8.41], [1.72, 0.99, 9.73], [0.0, 0.0, 12.79], [1.72, 0.99, 14.11], [0.0, 1.99, 15.42], [1.72, 0.99, 18.49], [0.0, 1.99, 19.8], [1.72, 2.98, 21.12], [0.0, 1.99, 24.19], [0.0, -0.0, 25.51], [1.73, 1.0, 26.83], [-1.72, 4.97, 7.09], [-1.72, 2.98, 8.41], [0.0, 3.98, 9.73], [-1.72, 2.98, 12.79], [0.0, 3.98, 14.11], [-1.72, 4.97, 15.42], [0.0, 3.98, 18.49], [-1.72, 4.97, 19.8], [0.0, 5.97, 21.12], [-1.72, 4.97, 24.19], [-1.72, 2.98, 25.51], [-0.01, 3.98, 26.84], [3.45, 1.99, 7.09], [3.45, 0.0, 8.41], [5.17, 0.99, 9.73], [3.45, 0.0, 12.79], [5.17, 0.99, 14.11], [3.45, 1.99, 15.42], [5.17, 0.99, 18.49], [3.45, 1.99, 19.8], [5.17, 2.98, 21.12], [3.45, 1.99, 24.19], [3.45, -0.0, 25.5], [5.17, 0.99, 26.83], [1.72, 4.97, 7.09], [1.72, 2.98, 8.41], [3.45, 3.98, 9.73], [1.72, 2.98, 12.79], [3.45, 3.98, 14.11], [1.72, 4.97, 15.42], [3.45, 3.98, 18.49], [1.72, 4.97, 19.8], [3.45, 5.97, 21.12], [1.72, 4.97, 24.19], [1.72, 2.99, 25.51], [3.45, 3.98, 26.85], [0.08, 1.99, 62.03], [2.38, 1.98, 60.4], [-2.21, 5.97, 58.53], [0.08, 1.98, 56.78], [2.38, 1.99, 54.95], [-2.21, 5.96, 53.12], [0.08, 1.99, 51.37], [2.38, 1.99, 49.45], [-2.21, 5.96, 47.85], [0.08, 1.99, 44.58], [2.38, 1.98, 42.98], [-2.22, 5.97, 41.07], [0.08, 1.98, 39.32], [2.38, 1.99, 37.49], [-2.21, 5.96, 35.66], [0.08, 1.99, 33.92], [2.39, 1.99, 31.99], [-2.21, 5.96, 30.42], [3.53, 3.97, 62.03], [-1.07, 3.97, 60.4], [4.68, 1.99, 58.53], [3.53, 3.97, 56.78], [-1.07, 3.98, 54.95], [4.68, 1.98, 53.12], [3.53, 3.98, 51.37], [-1.06, 3.98, 49.45], [4.68, 1.98, 47.85], [3.53, 3.98, 44.58], [-1.07, 3.97, 42.98], [4.68, 1.99, 41.07], [3.53, 3.97, 39.32], [-1.07, 3.98, 37.49], [4.68, 1.98, 35.66], [3.53, 3.98, 33.91], [-1.07, 3.97, 31.99], [4.68, 2.0, 30.42], [0.08, 5.96, 62.03], [2.38, 5.96, 60.4], [1.23, 3.98, 58.53], [0.08, 5.96, 56.78], [2.38, 5.97, 54.95], [1.23, 3.97, 53.12], [0.08, 5.96, 51.37], [2.38, 5.96, 49.45], [1.23, 3.97, 47.85], [0.08, 5.96, 44.58], [2.38, 5.96, 42.98], [1.23, 3.98, 41.07], [0.08, 5.96, 39.32], [2.38, 5.97, 37.49], [1.23, 3.97, 35.66], [0.08, 5.97, 33.92], [2.38, 5.96, 31.99], [1.24, 3.98, 30.42]], "largest_force_eV_per_A": 0.03}, "notes_on_the_results": {"warnings": ["The joined cell has next to no gap in r²SCAN, so the offsets depend on how the states there are filled."]}, "run_times": ["structure search with the learned potential PET-MAD and D3 (102 atoms): 130 s on 16 vCPUs (AMD EPYC).", "r²SCAN+rVV10 potentials and edges of a bulk crystal in our DFT code, 2 runs (6 to 9 atoms): 8 to 10 s each on 16 vCPUs (AMD EPYC, Intel Xeon).", "HSE06 band edges of a bulk crystal in our DFT code, 2 runs (6 to 9 atoms): 16 to 24 s each on 16 vCPUs (Intel Xeon).", "r²SCAN+rVV10 relaxation of a slab in our DFT code (102 atoms): 2,608 s on 60 vCPUs (Intel Xeon).", "r²SCAN+rVV10 single point of a slab in our DFT code (102 atoms): 424 s on 60 vCPUs (Intel Xeon).", "r²SCAN+rVV10 relaxation of a slab in our DFT code, 2 runs (48 to 54 atoms): 42 to 513 s each on 16 vCPUs (AMD EPYC, Intel Xeon).", "r²SCAN+rVV10 single point of a slab in our DFT code, 2 runs (48 to 54 atoms): 21 to 77 s each on 16 vCPUs (AMD EPYC, Intel Xeon).", "r²SCAN+rVV10 relaxation of a slab in our DFT code, with no result as it stopped with an error, 2 runs: 2,734 to 2,839 s each on 16 vCPUs (Intel Xeon).", "r²SCAN+rVV10 single point of a slab in our DFT code, with no result as it stopped with an error, 2 runs: 628 to 993 s each on 16 vCPUs (Intel Xeon)."]}